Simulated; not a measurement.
{"reaction": "Ni(tmeda)Cl2 + OH → Ni(CH3N(CH2)CH2CH2N(CH3)CH3)Cl2 + H2O", "what": "Abstraction in the gas: OH takes H from C.", "abbreviations": {"tmeda": "tetramethylethylenediamine, C6H16N2"}, "about": "One reaction of two uncharged molecules in the gas. The first is a precursor for atomic layer or chemical vapour deposition, a fragment of one or the product of its earlier exchanges, and the other a co-reactant, etchant, by-product or radical that it may meet. Such reactions run where doses overlap, and are only analogues of those on a surface. The reaction was listed by rule, so the same pair may react faster in another way, and its molecules may never have been made. Each is taken as a monomer, though some, such as BH3 and many of Al's, dimerise. Formulas show which atoms are joined, and no multiple bonds.", "method": {"program": "PySCF 2.15.1, in Gaussian basis sets with density fitting. Elements beyond Kr have scalar-relativistic core potentials, and lighter ones no relativity.", "search": "The learned potential OrbMol-v2 searched each molecule's shapes, conformers and spins. It sought the path from random guesses with the bonds half made, and by drawing the free molecules together, and followed each saddle down on both sides. Isomers of one complex are taken to interconvert freely.", "structures": "The lowest few forms of each molecule and the lowest path's saddles were relaxed in ωB97X-D3(BJ), in def2-TZVP with def2-SVP on C and H. So were that path's intermediates, and the reactants' complex and the deepest one where the potential binds them by over 34 kJ/mol, in one whole spin. That functional also gave the harmonic vibrations (by finite differences), the dipoles, the Mayer bond orders and the Hirshfeld charges, whose free atoms are spherical, spin-restricted Hartree–Fock ones. A structure that is marked as repeated is ωB97X-V's instead, as are its vibrations.", "energies": "Single points on those structures in def2-TZVPD, with no counterpoise correction. ωB97M-V is the main method, and each molecule has the spin that is lowest in it. Open shells are unrestricted, and so is a singlet saddle, pair's complex or molecule with a partly filled d shell, where ωB97X-D3(BJ) finds that lower. Those states were tested for stability only in that functional, from which the others start. The d⁰ molecules of Cr, Ru and Os were tested too, unless a doubt says otherwise, but are taken as open shells only where all four functionals prefer that by 8 kJ/mol or more, since exact exchange favours it. Other singlet molecules are restricted and untested. r²SCAN has no exact exchange, and usually puts barriers too low. Spin–orbit coupling is left out, but for the levels of free O, OH and halogen atoms, which are from separate first-order PBE0 runs in our DFT code.", "thermal_terms": "Ideal gases at 1 bar, of rigid rotors with unscaled harmonic vibrations, each in one conformer. The entropy of modes under about 100 cm⁻¹ is damped by Grimme's formula. All the methods share these terms.", "rates": "Transition-state theory from the free reactants over each saddle, with Eckart's tunnelling. That is in series with their meeting, as hard spheres 5 Å across, and with the products' parting, by detailed balance with such a meeting (or for a single product, with its falling apart at kT/h). They're forward rates, in the limit of high pressure, with any complex in a steady state. An error of 10 kJ/mol changes one eightfold at 300 °C. The shared entropies' error can be tenfold too, and isn't in the spread."}, "known_errors": ["Against measurements on small molecules, ωB97M-V missed three of our five marks. Its reaction enthalpies are off by 7 kJ/mol on average (8%) in 27 cases with no transition metal, which passed, and by 20 (24%) in 14 with one, which missed. Its 16 rates of abstraction are off threefold on average, which passed. Its 12 other rates are off twentyfold, and their changes between like cases by 106%, which missed. The worst are its only two of transition metals: Ti(NMe2)4 with NH3 is ten million times too slow, for no known reason, and Fe(CO)4 with H2, which changes spin, 20,000 times too fast. Its 20 activation energies are off by 7 kJ/mol (42%), which missed. In that order CCSD(T), which lacks that Ti case, is off by 6%, 16%, elevenfold, eightfold and 21%. Four more cases have no calculated rate. Nearly all the rates are of silanes and germanes, and none is of Mo, W, Ru, Rh or Ir, nor of an exchange between centres, a silylation, an addition to an oxo or a transfer of O.", "In 47 random cases with a rate, most of them small, a separate search from other random starts gave one over ten times higher in 1 (2%), by 300,000 times, and over ten times lower in 2.", "DFT refines only the potential's lowest saddle for a stage, unless that fails. "], "molecules": {"Ni(tmeda)Cl2": {"spin": "triplet", "reacting_bonds": ["C–H 1.10 Å, order 0.94"], "charges_e": ["Ni +0.28", "C -0.06"], "dipole_D": 8.09, "symmetry_number": 2}, "OH": {"spin": "doublet", "dipole_D": 1.75, "symmetry_number": 1}, "Ni(CH3N(CH2)CH2CH2N(CH3)CH3)Cl2": {"spin": "doublet", "charges_e": ["Ni +0.20"], "dipole_D": 8.56, "symmetry_number": 1}, "H2O": {"spin": "singlet", "reacting_bonds": ["O–H 0.96 Å, order 1.00"], "dipole_D": 2.05, "symmetry_number": 2}}, "reaction_enthalpy_at_298_K_kJ_mol": {"ωB97M-V": -134.4, "PW6B95-D3(BJ)": -151.4, "PBE0-D3(BJ)": -146.6, "r²SCAN-D4": -170.6, "range": "36.2 kJ/mol, 24% of their mean size", "signs": "agree"}, "of_which_zero_point_kJ_mol": 0.5, "reaction_entropy_at_298_K_J_mol_K": 5.6, "ωB97M-V_reaction_free_energy_at_1_bar_kJ_mol": {"100 °C": -136.4, "200 °C": -136.9, "300 °C": -137.3, "400 °C": -137.6}, "paths": [{"whole_spin": "doublet", "tries": 224, "path": "The lowest found. A lower one may exist.", "stages": [{"repeated": "So it was repeated in ωB97X-V, which gave any structure and vibrations here. ", "saddle_between": "the reactants' complex and the products' complex, by descents in DFT", "imaginary_mode_cm-1": "1303i", "enthalpy_over_the_free_reactants_at_298_K_kJ_mol": {"ωB97M-V": 35.3, "PW6B95-D3(BJ)": 3.1, "PBE0-D3(BJ)": 12.7, "r²SCAN-D4": -55.7, "range": "91.0 kJ/mol, 341% of their mean size", "signs": "differ"}, "of_which_zero_point_kJ_mol": -0.2, "entropy_at_298_K_J_mol_K": -169.3, "parting": ["C–H 1.21 Å, order 0.72"], "forming": ["O–H 1.50 Å, order 0.24"], "other_bonds_between_the_two": ["Ni–O 1.86 Å, order 0.72"], "charge_on_the_first_reactants_atoms_e": 0.14, "spin_on_them": 0.81, "structure_Å": "Ni 0.00 0.00 0.00; C -2.30 -2.33 0.76; H -1.51 -2.71 1.42; H -3.28 -2.67 1.13; H -2.11 -2.72 -0.24; N -2.26 -0.87 0.77; C -2.18 -0.29 2.06; H -2.67 -0.91 2.83; H -2.48 0.76 2.07; H -1.00 -0.32 2.29; C -2.90 -0.18 -0.35; H -2.92 0.89 -0.11; H -3.95 -0.53 -0.43; C -2.20 -0.42 -1.69; H -1.97 -1.49 -1.81; H -2.89 -0.14 -2.51; N -0.92 0.33 -1.83; C -0.16 -0.21 -2.98; H -0.75 -0.09 -3.91; H 0.78 0.34 -3.07; H 0.06 -1.27 -2.81; C -1.23 1.74 -2.17; H -1.87 2.20 -1.41; H -1.73 1.78 -3.15; H -0.30 2.32 -2.20; Cl -0.28 2.09 0.65; Cl 0.74 -2.02 -0.57; O 0.41 -0.40 1.77; H 0.76 -1.30 1.79"}], "lowest_complexes_found": [{"what": "the products' complex", "enthalpy_over_the_free_reactants_at_298_K_kJ_mol": {"ωB97M-V": -173.5, "PW6B95-D3(BJ)": -182.9, "PBE0-D3(BJ)": -171.4, "r²SCAN-D4": -204.7, "range": "33.3 kJ/mol, 18% of their mean size", "signs": "agree"}, "entropy_at_298_K_J_mol_K": -151.2, "parting": ["C–H 3.25 Å, order 0.00"], "forming": ["O–H 0.97 Å, order 0.93"], "other_bonds_between_the_two": ["Ni–O 2.27 Å, order 0.31"], "charge_on_the_first_reactants_atoms_e": 0.1, "spin_on_them": 0.96}, {"what": "the reactants' complex", "enthalpy_over_the_free_reactants_at_298_K_kJ_mol": {"ωB97M-V": -94.2, "PW6B95-D3(BJ)": -108.0, "PBE0-D3(BJ)": -98.8, "r²SCAN-D4": -159.7, "range": "65.5 kJ/mol, 57% of their mean size", "signs": "agree"}, "entropy_at_298_K_J_mol_K": -176.5, "parting": ["C–H 1.09 Å, order 0.95"], "forming": ["O–H 2.12 Å, order 0.00"], "other_bonds_between_the_two": ["Ni–O 1.81 Å, order 0.91"], "charge_on_the_first_reactants_atoms_e": 0.22, "spin_on_them": 1.04}]}], "rates": {"°C": [100, 200, 300, 400], "log10_rate_constant_cm3_per_molecule_and_s": {"ωB97M-V": [-19.7, -18.6, -17.9, -17.3], "PW6B95-D3(BJ)": [-15.3, -15.2, -15.0, -14.8], "PBE0-D3(BJ)": [-16.6, -16.2, -15.8, -15.6], "r²SCAN-D4": [-9.3, -9.4, -9.9, -10.4], "range": [10.4, 9.2, 8.0, 6.9]}, "ωB97M-V_log10_chance_per_collision": [-10.4, -9.4, -8.7, -8.2], "ωB97M-V_limited_at_300_°C_by": "a saddle", "ωB97M-V_tunnelling_factor_at_the_highest_saddle": [3.3, 2.0, 1.6, 1.4]}, "doubts": ["Some of these results are doubtful; see the notes after them."], "notes_on_the_results": {"doubts": ["Ni(CH3N(CH2)CH2CH2N(CH3)CH3)Cl2 mixes spins (⟨S²⟩ is 1.21 in ωB97M-V, for 0.75), so one determinant describes it poorly, and nothing was projected out.", "The doublet saddle mixes spins (⟨S²⟩ is 1.05 in ωB97M-V, for 0.75), so one determinant describes it poorly, and nothing was projected out.", "A complex mixes spins (⟨S²⟩ is 0.95 in ωB97M-V, for 0.75), so one determinant describes it poorly, and nothing was projected out."]}, "run_times": ["search over shapes, conformers and spins, with the learned potential OrbMol-v2, 2 runs (26 to 27 atoms): 150 to 292 s each on 16 vCPUs (AMD EPYC).", "ωB97X-D3(BJ) relaxations and vibrations, and single points in four functionals, in PySCF, 2 runs (26 to 27 atoms): 5,583 to 6,452 s each on 16 vCPUs (AMD EPYC, Intel Xeon).", "search over shapes, conformers and spins, with the learned potential OrbMol-v2, 2 runs (2 to 3 atoms): 9 to 13 s each on 4 vCPUs (Intel Xeon).", "ωB97X-D3(BJ) relaxations and vibrations, and single points in four functionals, in PySCF, 2 runs (2 to 3 atoms): 7 to 18 s each on 4 vCPUs (AMD EPYC).", "search for a reaction's path, with the learned potential OrbMol-v2, 2 runs (29 atoms): 924 to 1,404 s each on 16 vCPUs (Intel Xeon).", "ωB97X-D3(BJ) saddle search and vibrations, and single points in four functionals, in PySCF (29 atoms): 18,183 s on 16 vCPUs (AMD EPYC).", "ωB97X-V saddle search and vibrations, and single points in four functionals, in PySCF (29 atoms): 20,105 s on 32 vCPUs (AMD EPYC).", "ωB97X-D3(BJ) relaxation of a complex, its vibrations, and single points in four functionals, in PySCF, 2 runs (29 atoms): 7,684 to 11,339 s each on 16 vCPUs (AMD EPYC, Intel Xeon)."]}